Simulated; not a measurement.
{"formula": "SrB2O(OH)6·2H2O", "space_group": "P-1", "property": "Bader charges", "method": {"name": "r²SCAN+rVV10, with Bader's analysis of the density", "program": "our DFT code", "known_error": "In our tests on over 100 crystals, our DFT code's and VASP's mean charges of an element differed by 0.01 e in the median, and by about 0.3 e at most, in perchlorates, where our DFT code's match a calculation with all the electrons."}, "notes": ["Sites are numbered by element in the order of the structure's list, and are given only where an element's atoms differ by 0.05 e or more.", "A Bader charge is not an oxidation state: in a salt it's usually smaller, and in an alloy it also counts how the atoms share the space.", "Our own script averages the atoms' charges, and gives any maximum of the density on a bond between two like atoms of a non-metal or metalloid to those atoms.", "The remaining notes are on the crystal's structure and ground state.", "The gap in r²SCAN+rVV10 is typically 20 to 30% too narrow, by our tests."], "values": {"mean_charges_e": {"Sr": 1.68, "H": 0.63, "B": 2.44, "O": -1.42}, "charges_of_unlike_sites_e": {"O1": -1.29, "O2": -1.41, "O3": -1.63, "O4": -1.46, "O5": -1.4, "O6": -1.43, "O7": -1.29, "O8": -1.44, "O9": -1.45}, "mean_basin_volumes_Å3": {"Sr": 16.5, "H": 1.8, "B": 1.2, "O": 15.9}}, "structure": {"cell": {"a": 6.679, "b": 7.768, "c": 8.18, "alpha": 68.79, "beta": 68.06, "gamma": 73.55}, "sites": [["Sr", "2i", 0.0989, -0.0028, 0.2287], ["H", "2i", 0.0827, 0.6648, 0.6103], ["H", "2i", 0.1525, 0.2622, 0.4104], ["H", "2i", 0.1711, 0.4158, 0.0353], ["H", "2i", 0.1978, 0.6951, 0.0455], ["H", "2i", 0.2643, 0.5015, 0.2739], ["H", "2i", 0.3076, 0.4357, 0.4713], ["H", "2i", 0.3773, 0.4757, 0.6899], ["H", "2i", 0.4036, 0.9214, 0.4467], ["H", "2i", 0.4128, 0.7677, 0.7009], ["H", "2i", 0.4781, 0.1951, 0.0185], ["B", "2i", 0.1326, 0.3201, 0.8433], ["B", "2i", 0.3598, 0.994, 0.7912], ["O", "2i", 0.0162, 0.2199, 0.4369], ["O", "2i", 0.1054, 0.5999, 0.1243], ["O", "2i", 0.1646, 0.1371, 0.8216], ["O", "2i", 0.2067, 0.2995, 0.9998], ["O", "2i", 0.2436, 0.4616, 0.6784], ["O", "2i", 0.3109, 0.8862, 0.6954], ["O", "2i", 0.3638, 0.4197, 0.3457], ["O", "2i", 0.3748, 0.8685, 0.9746], ["O", "2i", 0.4356, 0.9349, 0.3164]], "relaxed_in": "r²SCAN+rVV10", "starting_structure": "a guess, made by putting other elements into another crystal's structure, and relaxing or resizing it with learned potentials"}, "ground_state": {"method": "r²SCAN+rVV10", "program": "our DFT code", "energy_above_hull_meV_per_atom": 0, "magnetic_order": "none"}, "run_times": {"this_property": ["Our DFT code, r²SCAN+rVV10 single point with Bader charges (44 atoms, 100 k-points): 14 s on 16 vCPUs (AMD EPYC)."]}}